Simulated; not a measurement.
{"formula": "Ti3VRh2", "space_group": "Cmmm", "property": "magnetic ground state among collinear orders", "method": {"name": "r²SCAN", "program": "dft", "known_error": "On metals of V to Ni other than oxides and halides in our tests, it told rightly whether a magnet has a net moment or is an antiferromagnet in 82 of 96, made strong magnets' net moments 14% too large on average, and gave moments to 13 of 22 that have no magnetic order. Its competing phases and elements may have used any of our builds. Put on one zero, their energies agreed within 0.13 meV per atom in nine of ten, but about one magnetic run in fifty ended in another state."}, "notes": ["The moments are spins alone, and a site's is that within a sphere whose radius is about 0.4 of its atom's shortest bond.", "A label such as Ti1 counts that element's sites, in the structure's order.", "Plain r²SCAN's moments in the antiferromagnetic metals that we tested were about right where the measured ones are large, but 1 to 2 μB too high where those are about 2 μB or less. Plain r²SCAN also gives moments, small or large, to many metals that have no magnetic order."], "caution": "Some of these results are doubtful; see the notes after them.", "structure": {"cell": {"a": 4.399, "b": 13.145, "c": 3.049}, "sites": [["Ti", "2a", 0, 0, 0], ["Ti", "4i", 0, 0.3355, 0], ["V", "2c", 0.5, 0, 0.5], ["Rh", "4j", 0, 0.1676, 0.5]], "relaxed_in": "r²SCAN", "starting_structure": "a guess, made by putting other elements into another crystal's structure, and relaxing or resizing it with learned potentials"}, "values": {"magnetic_order": "antiferromagnetic", "kind_of_order_is_decided_in_this_method": true, "net_moment_μB_per_formula_unit": 0.0, "site_moments_μB": {"Ti1": [0.1, -0.1, 0.0], "Ti2": [0.09, -0.09, 0.0], "V": [0.97, -0.97]}, "list_of_orders": [{"order": "the ground state's order (spins opposed in half of the V–V pairs at 3.07 Å, none at 4.39 Å and all at 6.90 Å)", "energy_meV_per_magnetic_atom": -9.0}, {"order": "spins opposed in half of the V–V pairs at 3.07 Å, none at 4.39 Å and half at 6.90 Å", "energy_meV_per_magnetic_atom": -7.0}, {"order": "spins opposed in half of the V–V pairs at 3.07 Å, none at 4.39 Å and none at 6.90 Å", "energy_meV_per_magnetic_atom": -1.2}, {"order": "parallel spins", "energy_meV_per_magnetic_atom": 0}, {"order": "spins opposed in all of the V–V pairs at 3.07 Å, none at 4.39 Å and none at 6.90 Å", "energy_meV_per_magnetic_atom": 36}]}, "ground_state": {"method": "r²SCAN", "program": "dft", "energy_above_hull_meV_per_atom": 2}, "notes_on_the_results": {"notes": ["By their coarse meshes of k-points, the list's energies can be several meV off.", "Spins are opposed in half of the V–V pairs at 3.05 Å and in none at 4.40 Å.", "This is the lowest state found from 12 collinear starts. The list's distances and energies, per V, are from rougher runs with fewer k-points, on the structure relaxed from parallel spins. With the two compared states relaxed and with the full k-points, this state lies 16.0 meV per V below parallel spins. The list leaves out further states, from +6.1 up.", "By our own fit to the orders' energies, the couplings compete. So a non-collinear order, which this search leaves out, may be lower.", "In its magnetic order, a distortion shifts atoms by up to 0.02 Å, which is averaged out in the structure that is given."]}}